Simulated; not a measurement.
{"subject": "The ideal tensile strength of the Σ5 (310)[001] symmetric tilt boundary of Cu (fcc), with C as an interstitial", "series": ["Tensile strength of the Σ5 (310)[001] symmetric tilt boundary of Cu (fcc) with guests, at 4.9 atoms per nm²", "Tensile strength of grain boundaries of Cu (fcc) with C"], "method": "Plane-wave PAW DFT in VASP 6.6.1 (our patched build, which its runs name), at 0 K, without vibrations or spin–orbit coupling. A periodic bicrystal is stretched along its boundaries' normal, with its width held at the bulk's and no shear strain, and its atoms are relaxed at each step. The strength is the highest normal stress on that path. r²SCAN, PBEsol and RPBE each have a path of their own, on their own lattice and with their own random shaking. The cell is too small for a crack or a dislocation to start locally, so this is an ideal strength, far above a real one. The cell has 40 sites, is 3.6 Å across at its narrowest, and has two equivalent boundaries about 12 Å apart. Their starting form was proposed by a search on potentials, relaxed by DFT in our DFT code, and scaled to VASP's lattice. Strains count from that clean cell's height. Each boundary has one C atom for every 0.20 nm², started at the site that was lowest for it in a wider cell, though another may be lower at this coverage. Whether so much would gather there isn't tested. A large guest's path starts compressed, and that of a small one on a site may start stretched. The clean boundary is pulled in the same cell, which may be wider than its smallest repeat, and so weaker. The steps are of 3% strain, until the stress has fallen by a fifth, or for three steps after its highest. A bicrystal goes on past such a fall while it has slid more than it has opened, and for up to six steps after its highest while its stress is rising again. Two more, of 1.5% and 0.75%, then start from the highest point so far, and from any earlier peak that it fell a fifth from. Each step's start is shaken by 0.02 Å, and relaxed without symmetry, by an optimiser of ours, to 0.008 eV/Å, or until its stress is 30% under the highest. So a stress that is marked as not fully relaxed shows only where we stopped, and might have fallen to nothing. No test for saddles follows, and the highest point usually lies slightly past an instability. The datasets are C and Cu, the cutoff is 520 eV, and the Gaussian smearing is 0.15 eV. The bicrystal's mesh is 8×5×1. Stresses are corrected for the basis's own (Pulay) stress, which was found from the bulk's energies, and is +0.1 GPa in r²SCAN. The k-points that are listed for the lattice's runs are counted before the crystal's symmetry reduced them. The paths have no spin.", "known_errors": "In our tests, other shaking and a finer k-mesh changed 15 strengths of six boundaries by a median 2%, but one by over 10% (Cu with Bi), and moved Cu's stresses before the peak by up to 9% of its strength, and Al's by about 5%. Merely rerunning an Ir boundary that rearranges changed its strength by up to 12%. Doubling the cell's narrow side lowered the strength of Mo's Σ5 (310) by 11%, and made the Σ3 (111) of Mo and W give way sooner too, but didn't change that of NiAl's Σ5 (310). A second code, our DFT code, with the unstretched cell's height and shear relaxed, gave seven r²SCAN strengths from 5% lower to 0.5% higher. ", "lab_check": "This sort passed its lab check, of the sign of a guest's effect in metals, but with no margin. By the median of two or three boundaries, r²SCAN had the right sign for 36 of 37 pairs of guest and metal that mechanical tests find embrittled, and for 4 of 6 that they find strengthened. Three of those six changes are within 2% of zero, and it wrongly has Th weaken Ir by about 30%. Two more pairs had too few values. Most of the measurements are loose, and the strengths' sizes are unchecked.", "doubts": ["Some of these results are doubtful; see the notes after them."], "the_clean_boundary": {"strain_percent_and_stress_GPa": {"r²SCAN": [[0.0, 1.0], [3.0, 6.0], [6.0, 10.0], [9.0, 12.6], [12.0, 15.2], [15.0, 17.3], [15.75, 17.6], [16.5, 11.9, "not fully relaxed"], [18.0, 11.4, "not fully relaxed"], [21.0, 11.2, "not fully relaxed"], [24.0, 10.5, "not fully relaxed"]], "PBEsol": [[0.0, 1.0], [3.0, 6.2], [6.0, 10.4], [9.0, 13.7], [12.0, 16.0], [15.0, 18.0], [16.5, 18.5], [17.25, 11.9, "not fully relaxed"], [18.0, 12.3, "not fully relaxed"]], "RPBE": [[0.0, 0.7], [3.0, 4.5], [6.0, 7.6], [9.0, 9.6], [12.0, 11.5], [15.0, 12.8], [15.75, 12.7], [16.5, 8.6, "not fully relaxed"], [18.0, 8.4, "not fully relaxed"]]}, "strength_GPa": {"r²SCAN": 17.6, "PBEsol": 18.5, "RPBE": 12.8}, "r²SCAN_at_the_highest_stress": {"mean_sideways_stress_GPa": 12.4, "shear_stress_on_the_plane_GPa": 0.0}, "r²SCAN_structures": {"most_stretched_bond": {"atoms": "Cu–Cu", "length_A": {"at_0_percent": 2.89, "at_the_highest_stress": 4.07}, "its_nearer_atom_from_a_boundary_A": 0.0}, "roomiest_hole": {"at_0_percent": {"radius_to_the_nearest_nucleus_A": 2.0, "that_atom's_first_distance_from_a_boundary_A": 1}, "at_the_highest_stress": {"radius_to_the_nearest_nucleus_A": 2.2, "that_atom's_first_distance_from_a_boundary_A": 1}, "at_24_percent_not_fully_relaxed": {"radius_to_the_nearest_nucleus_A": 3.0, "that_atom's_first_distance_from_a_boundary_A": 1}}, "largest_sideways_slip_between_neighbours_A": {"at_the_highest_stress": 0.2, "at_24_percent_not_fully_relaxed": 2.2}}}, "the_boundary_with_C": {"strain_percent_and_stress_GPa": {"r²SCAN": [[0.0, -3.1], [3.0, 2.5], [6.0, 7.2], [9.0, 11.0], [12.0, 12.6], [15.0, 14.7], [18.0, 15.6], [18.75, 15.4], [19.5, 12.3], [21.0, 10.8, "not fully relaxed"], [24.0, 10.8, "not fully relaxed"], [27.0, 10.9, "not fully relaxed"]], "PBEsol": [[0.0, -2.6], [3.0, 3.0], [6.0, 7.9], [9.0, 11.5], [12.0, 14.2], [15.0, 16.5], [16.5, 17.2], [17.25, 12.0, "not fully relaxed"], [18.0, 12.1]], "RPBE": [[0.0, -2.0], [3.0, 2.3], [6.0, 5.6], [9.0, 7.7], [12.0, 9.8], [15.0, 11.3], [18.0, 11.8], [18.75, 8.8], [19.5, 11.4], [21.0, 7.9, "not fully relaxed"], [24.0, 7.9, "not fully relaxed"], [27.0, 8.3, "not fully relaxed"]]}, "strength_GPa": {"r²SCAN": 15.6, "PBEsol": 17.2, "RPBE": 11.8}, "r²SCAN_at_the_highest_stress": {"mean_sideways_stress_GPa": 8.8, "shear_stress_on_the_plane_GPa": 0.0}, "r²SCAN_structures": {"most_stretched_bond": {"atoms": "Cu–Cu", "length_A": {"at_0_percent": 2.71, "at_the_highest_stress": 4.19}, "its_nearer_atom_from_a_boundary_A": 0.2}, "roomiest_hole": {"at_0_percent": {"radius_to_the_nearest_nucleus_A": 2.1, "that_atom's_first_distance_from_a_boundary_A": 0}, "at_the_highest_stress": {"radius_to_the_nearest_nucleus_A": 2.3, "that_atom's_first_distance_from_a_boundary_A": 2}, "at_27_percent_not_fully_relaxed": {"radius_to_the_nearest_nucleus_A": 2.9, "that_atom's_first_distance_from_a_boundary_A": 2}}, "largest_sideways_slip_between_neighbours_A": {"at_the_highest_stress": 0.6, "at_27_percent_not_fully_relaxed": 2.4}}}, "result": {"strength_GPa": {"r²SCAN": 15.6, "PBEsol": 17.2, "RPBE": 11.8}, "change_from_the_clean_boundary_percent": {"r²SCAN": -11.3, "PBEsol": -7.4, "RPBE": -8.2}, "agreement": "The methods span 31% of the highest strength. In r²SCAN it's weaker than the clean boundary. In PBEsol and RPBE it's within 10% of the clean boundary, which is too close to tell."}, "structure": {"about": "The bicrystal at its highest stress, relaxed in r²SCAN, in Cartesian Å. Its boundaries began near 0.5 and 0.0 of its height.", "cell": [[3.582, 0.0, 0.0], [0.0, 5.664, 0.0], [0.0, 0.0, 27.508]], "atoms": ["Cu 2.70 4.54 -0.66", "Cu 0.91 0.55 0.49", "Cu 0.91 3.33 1.29", "Cu 2.70 1.59 2.24", "Cu 0.91 5.56 2.96", "Cu 2.70 3.87 3.51", "Cu 0.91 2.21 4.02", "Cu 2.70 0.51 4.77", "Cu 0.91 4.46 5.36", "Cu 2.70 2.78 5.99", "Cu 0.91 1.10 6.61", "Cu 2.70 5.08 7.24", "Cu 0.91 3.39 7.85", "Cu 2.70 1.70 8.50", "Cu 0.91 5.70 9.11", "Cu 2.70 4.01 9.75", "Cu 0.91 2.30 10.34", "Cu 2.70 0.61 11.13", "Cu 0.91 4.58 11.49", "Cu 2.70 2.93 12.22", "Cu 0.91 1.12 13.09", "Cu 2.70 5.12 14.27", "Cu 2.70 2.34 15.05", "Cu 0.91 4.08 16.01", "Cu 2.70 0.11 16.73", "Cu 0.91 1.80 17.28", "Cu 2.70 3.46 17.79", "Cu 0.91 5.16 18.54", "Cu 2.70 1.20 19.13", "Cu 0.91 2.89 19.76", "Cu 2.70 4.56 20.38", "Cu 0.91 0.59 21.01", "Cu 2.70 2.27 21.62", "Cu 0.91 3.96 22.27", "Cu 2.70 -0.04 22.88", "Cu 0.91 1.65 23.51", "Cu 2.70 3.36 24.11", "Cu 0.91 5.05 24.89", "Cu 2.70 1.08 25.26", "Cu 0.91 2.73 25.99", "C 2.70 1.23 13.31", "C 0.91 4.43 -0.44"]}, "notes_on_the_results": {"doubts": ["At its highest point in PBEsol the fixed cell also bears a shear stress, of up to 6% of its strength, so grains that were free to slide might give another value."]}, "run_times": ["r²SCAN stresses of the perfect crystal, for its lattice, in VASP (1 atoms): 134 s on 16 vCPUs (AMD EPYC).", "PBEsol stresses of the perfect crystal, for its lattice, in VASP (1 atoms): 50 s on 16 vCPUs (AMD EPYC).", "RPBE stresses of the perfect crystal, for its lattice, in VASP (1 atoms): 94 s on 16 vCPUs (AMD EPYC).", "r²SCAN relaxation in VASP, 23 runs (40 to 42 atoms): 781 to 12,939 s each on 32 vCPUs (AMD EPYC, Intel Xeon).", "PBEsol relaxation in VASP, 18 runs (40 to 42 atoms): 456 to 6,891 s each on 32 vCPUs (AMD EPYC, Intel Xeon).", "RPBE relaxation in VASP, 21 runs (40 to 42 atoms): 632 to 4,935 s each on 32 vCPUs (AMD EPYC, Intel Xeon)."]}